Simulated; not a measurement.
{"title": "Electromigration barriers: the divacancy in PdAl", "crystal": {"formula": "PdAl", "structure": "B20", "space group": "P2_13 (198)", "r²SCAN conventional cell's edges in Å, and its angles": [4.866, 4.866, 4.866, 90.0, 90.0, 90.0]}, "method": "Plane-wave PAW DFT in our DFT code, in a periodic cell of 128 sites, at the perfect crystal's lattice at 0 K, with no spin–orbit coupling or zero-point energy. The learned potential PET-MAD proposed the starting structures, and gives none of the values. Structures and vibrations are r²SCAN's, without spin, with 0.25 eV of Gaussian smearing and k-points about 0.23 Å⁻¹ apart. Energies are single points on an interpolated mesh that is three times as fine, extrapolated from 0.15 eV of smearing to none, each with a search for lower electronic and magnetic states at 0.32 Å⁻¹. PBEsol and RPBE take those structures, scaled to their own volumes of the crystal. The smooth cutoff's middle is 390 eV in r²SCAN and 360 eV in the others. Each energy is corrected to zero pressure, by r²SCAN's stress and bulk modulus. The vibrations of form 2, form 3 and the saddle of hop 2 were run separately, in 53 minutes on an H100, and aren't among its listed runs.", "lab_check": "This method missed its lab check. The main method differed from the measured values of 12 energies of vacancies' formation and migration by 12% on average; 5 elements' activation energies of self-diffusion by 3% on average; 5 elements' diffusion coefficients at high temperatures by a factor of 6.9 on average (all too low); 7 tracers' activation energies in compounds by 27% on average (5 too high); and 4 tracers' diffusion coefficients in compounds by a factor of 110 on average (all too low). Those are in Al, Co, Cu, Mo, MoSi2, Ni2Si, Ni3Al, NiAl, TiAl and W, and we found no firm value for Ru, Rh or Ir. Only the compounds' tracers were outside our limits. Compounds were taken as exactly stoichiometric, though a slight excess of one element can move their energies by more than these misses.", "our_tests": "In r²SCAN, in five or six crystals of high symmetry, cells of over twice the size moved 24 single defects' formation energies by 2% on average (0.13 eV at most), and 10 vacancies' barriers by 2% (0.08 eV). One of those cells' 9 searches for an interstitial missed its lowest form, by 0.2 eV. Denser k-points moved such energies by under 1% on average, and prefactors by up to threefold. A second search, on another potential, repeated 20 of 20 defects' barriers, and VASP's single points differed on 13 by under 1% on average (0.04 eV at most). A search can still miss a lower form or route. ", "about": "As this defect travels it carries 1 Al atom the other way and 1 Pd atom the other way. A migration barrier is the highest saddle of the lowest route found on which the defect advances without end, over the lowest form that has the same atoms, which needn't lie on that route. How much it carries depends on its number too, so the activation energy adds its formation energy, with atoms taken from or given to the bulk. That is an effective energy at 300 °C, with the chemical potentials that the bulk's single defects set at the exact composition. Rates are from classical harmonic transition-state theory, with the forms in equilibrium with each other, and are poor for barriers under about 0.15 eV. All methods use r²SCAN's vibrations of all the free atoms, in which any mode under 1.0 THz counts as that, but for a saddle's unstable one. Diffusion is that of a walk on the listed hops. A hop with no prefactor of its own takes that of r²SCAN's limiting one, and a form with no vibrations of its own takes the entropy of r²SCAN's lowest. The walk's count of parallel paths can be threefold off. The temperatures stand for a working chip, an accelerated test and the hottest step in making its wiring, at zero pressure. The current's force isn't calculated here. Lengths are in Å, volumes in Å³, charges in e and moments in μB. Bader charges are rough, and are left out where the program found their basins unstable.", "search": {"about": "The potential tried hops of near atoms of either element into an empty site, and of two in a chain where one alone fell back. The defect had to stay within about 5 Å across, with at most three further misplaced atoms or empty sites. It sought no saddle over 7 eV. r²SCAN screened the likely hops by single points, and refined the lowest routes by climbing-image elastic bands.", "on the potential": {"forms": 147, "elastic bands": 350}, "in r²SCAN": {"single points": 38, "relaxations": 6, "elastic bands": 4}}, "effective formation energy of its lowest form, eV": {"r²SCAN": 3.22, "PBEsol": 3.38, "RPBE": 2.86, "spread": "0.52 eV, or 17% of their mean size"}, "binding energy of form 1 against its parts far apart (Al vacancy and Pd vacancy), in eV, positive if bound": {"r²SCAN": 0.22, "PBEsol": 0.23, "RPBE": 0.2}, "supercell": [[9.731, 9.731, 0.0], [9.731, 0.0, 9.731], [9.731, -9.731, 0.0]], "perfect crystal, in r²SCAN": {"Al": {"mean Bader charge": 1.9, "mean Bader volume": 6.3}, "Pd": {"mean Bader charge": -1.9, "mean Bader volume": 22.5}}, "forms, with energies over each method's lowest": [{"form": 1, "energy, eV": {"r²SCAN": 0.0, "PBEsol": 0.0, "RPBE": 0.0}, "in r²SCAN": {"parts": [{"part": "Al vacancy", "neighbours": {"Pd": "3 at 2.56, 1 at 2.58, 1 at 2.62, 1 at 2.64", "Al": "1 at 2.93, 3 at 2.96, 2 at 2.99"}, "neighbours in the perfect cell": {"Pd": "1 at 2.56, 3 at 2.58, 3 at 2.65", "Al": "6 at 3.01"}, "neighbours' mean Bader charges": {"Pd": -1.71, "Al": 1.82}}, {"part": "Pd vacancy", "neighbours": {"Al": "1 at 2.45, 1 at 2.48, 2 at 2.51, 1 at 2.64, 1 at 2.66", "Pd": "1 at 2.94, 4 at 2.97, 1 at 3.00"}, "neighbours in the perfect cell": {"Al": "1 at 2.56, 3 at 2.58, 3 at 2.65", "Pd": "6 at 3.00"}, "neighbours' mean Bader charges": {"Al": 1.8, "Pd": -2.04}}], "the parts' distances from each other": [2.65], "structure": {"elements, in order": "Al63Pd63", "positions": [[3.1868, 0.7895, 1.685], [11.4164, -6.5356, 0.7833], [20.2521, 1.6865, 3.1909], [8.9756, -0.7594, 4.1055], [8.0579, -4.1071, 1.6734], [6.5481, -1.6643, 0.7598], [15.3518, 6.5452, 3.1885], [8.9106, 4.1346, 4.0704], [8.051, 0.7719, 1.6863], [6.556, 3.2329, 0.8195], [5.5956, 1.6791, 3.1931], [18.7084, -5.6214, 8.972], [8.0583, 0.7521, 6.5315], [16.251, -6.5159, 5.6239], [25.0764, 1.6802, 8.0495], [18.7061, -0.7518, 4.1066], [7.9837, 5.5624, 1.7347], [16.2697, -1.6834, 0.7614], [15.3629, -3.2902, 3.1961], [13.8487, -0.7724, 4.1092], [12.9439, -4.1388, 1.7151], [11.4119, -1.6822, 0.7582], [10.5159, -3.1971, 3.1929], [13.8308, -0.7405, 8.9827], [12.943, -4.1361, 6.5077], [11.4221, -1.6977, 5.6157], [20.2089, 6.5357, 8.0627], [13.8403, 4.1095, 4.1072], [12.9216, 0.7539, 1.6766], [11.4078, 3.1879, 0.7577], [10.4733, 1.6796, 3.1896], [13.8424, 4.1074, 8.9901], [12.9216, 0.7558, 6.5316], [11.4044, 3.189, 5.617], [10.4739, 1.672, 8.045], [13.8324, 8.9833, 4.1073], [12.9105, 5.6305, 1.6734], [11.3944, 8.0486, 0.7495], [10.4746, 6.5323, 3.1901], [23.5716, -0.7648, 8.9787], [12.9183, 5.6248, 6.5452], [21.1315, -1.6754, 5.6186], [20.219, -3.1869, 8.0535], [18.7009, -0.7544, 8.9726], [17.7729, -4.118, 6.5206], [16.2638, -1.6894, 5.6095], [15.3445, -3.1857, 8.064], [18.723, 4.1075, 4.1049], [17.7908, 0.7476, 1.6728], [16.2716, 3.1903, 0.7592], [15.3595, 1.6764, 3.1865], [18.7003, 4.1098, 8.9761], [17.7911, 0.7612, 6.5426], [16.2811, 3.1903, 5.6216], [15.3533, 1.682, 8.0536], [18.7005, 8.9634, 8.9782], [17.7892, 5.6211, 6.5464], [16.2768, 8.056, 5.6203], [15.3479, 6.5423, 8.0525], [23.5702, 4.113, 8.9665], [22.6574, 0.7781, 6.5332], [21.1836, 3.2048, 5.5993], [20.2171, 1.6785, 8.0536], [10.4519, -9.0098, 0.7123], [11.4539, -5.5902, 3.1757], [12.9209, -8.0104, 4.1402], [13.8988, -6.5625, 1.7109], [5.5813, -4.1395, 0.726], [6.582, -0.7189, 3.1549], [8.0233, -3.1577, 4.1457], [9.0172, -1.7139, 1.7176], [5.5868, 0.7384, 0.7244], [7.9804, 1.7611, 4.1405], [8.9961, 3.1601, 1.7226], [15.3241, -8.9941, 5.5744], [16.3077, -5.5796, 8.0288], [17.7425, -8.0161, 9.0026], [18.7385, -6.5776, 6.5656], [15.3207, -4.1516, 0.7418], [16.3105, -0.7202, 3.148], [17.7271, -3.1708, 4.1324], [18.7277, -1.7349, 1.7166], [10.4565, -4.1497, 0.7213], [11.4479, -0.718, 3.1518], [12.9255, -3.1628, 4.1575], [13.881, -1.7235, 1.7257], [10.4591, -4.1468, 5.5867], [11.4398, -0.7223, 8.0082], [12.8797, -3.1499, 9.0053], [13.8744, -1.7105, 6.5881], [10.4486, 0.7208, 0.716], [11.4453, 4.1451, 3.1524], [12.883, 1.7119, 4.1408], [13.8776, 3.1543, 1.7117], [10.4508, 0.7099, 5.5772], [21.1786, -5.5887, 8.0227], [12.8662, 1.7096, 8.9927], [13.8773, 3.1559, 6.5771], [10.4297, 5.5782, 0.7306], [21.168, -0.7299, 3.1403], [12.8794, 6.5793, 4.1459], [4.144, -1.699, 1.7136], [20.1778, -4.153, 5.5805], [21.1795, -0.7163, 8.0151], [22.6179, -3.1558, 9.0228], [23.6068, -1.7051, 6.5714], [15.3231, -4.1548, 5.5942], [16.3031, -0.7211, 8.007], [17.7387, -3.1525, 9.0029], [18.7376, -1.7207, 6.571], [15.3161, 0.7193, 0.7169], [16.3139, 4.1485, 3.1529], [17.7602, 1.72, 4.1424], [9.0058, -6.5864, 1.7077], [15.3203, 0.7208, 5.5813], [16.3069, 4.1477, 8.0143], [17.7388, 1.7239, 9.0168], [18.7567, 3.1542, 6.5762], [15.3141, 5.5861, 5.5817], [26.0391, -0.7162, 8.011], [17.7365, 6.5677, 9.0277], [9.0173, -1.7184, 6.574], [20.1911, 0.7273, 5.581], [21.1805, 4.1448, 8.0145], [22.6154, 1.7101, 9.0127], [13.9023, -6.5571, 6.575]]}}}, {"form": 2, "energy, eV": {"r²SCAN": 0.01, "PBEsol": 0.02, "RPBE": 0.0}, "in r²SCAN": {"parts": ["Al vacancy", "Pd vacancy"], "the parts' distances from each other": [2.58], "its vibrations' entropy over form 1's, with thermal expansion, in k": 0.0, "its share of these defects at 300 °C": 0.41}}, {"form": 3, "energy, eV": {"r²SCAN": 0.15, "PBEsol": 0.16, "RPBE": 0.13}, "in r²SCAN": {"parts": ["Al vacancy", "Pd vacancy"], "the parts' distances from each other": [5.02], "its vibrations' entropy over form 1's, with thermal expansion, in k": 0.2, "its share of these defects at 300 °C": 0.03}}, {"form": 4, "energy, eV": {"r²SCAN": 0.15, "PBEsol": 0.17, "RPBE": 0.14}, "in r²SCAN": {"parts": ["Al vacancy", "Pd vacancy"], "the parts' distances from each other": [5.47]}}, {"form": 5, "energy, eV": {"r²SCAN": 0.18, "PBEsol": 0.2, "RPBE": 0.17}, "in r²SCAN": {"parts": ["Al vacancy", "Pd vacancy"], "the parts' distances from each other": [4.58]}}, {"form": 6, "energy, eV": {"r²SCAN": 0.57, "PBEsol": 0.51, "RPBE": 0.52}, "in r²SCAN": {"parts": ["Pd vacancy", "Pd vacancy", "Pd on Al's site"], "the parts' distances from each other, from an antisite's lattice site": [3.0, 2.58, 2.65], "other atoms far off any site, with that distance": [["Pd", 1.11]]}}], "hops, with energies likewise": [{"hop": 1, "from form": 1, "to form": 2, "moves": ["Al goes 2.87 Å, from Al's site to Al's site"], "saddle, eV": {"r²SCAN": 0.52, "PBEsol": 0.47, "RPBE": 0.46}}, {"hop": 2, "from form": 6, "to form": 1, "moves": ["Pd goes 1.79 Å, from off the sites to Pd's site"], "saddle, eV": {"r²SCAN": 0.69, "PBEsol": 0.63, "RPBE": 0.61}, "r²SCAN Vineyard prefactor from form 1, THz": 18.0}, {"hop": 3, "from form": 1, "to form": 1, "moves": ["Al goes 2.97 Å, from Al's site to Al's site"], "saddle, eV": {"r²SCAN": 0.8, "PBEsol": 0.75, "RPBE": 0.72}, "r²SCAN Vineyard prefactor from form 1, THz": 18.0}, {"hop": 4, "from form": 2, "to form": 6, "moves": ["Pd goes 1.88 Å along about ⟨010⟩, from Pd's site to off the sites"], "saddle, eV": {"r²SCAN": 0.79, "PBEsol": 0.78, "RPBE": 0.69}, "r²SCAN Vineyard prefactor from form 1, THz": 20.0}], "directions": {"in any direction": {"the hops in one period of r²SCAN's route, each in some orientation and sense": [3, 1, 4, 2, 3, 1, 4, 2], "limiting hop": {"r²SCAN": 3, "PBEsol": 4, "RPBE": 3}, "migration barrier, eV": {"r²SCAN": 0.8, "PBEsol": 0.78, "RPBE": 0.72, "spread": "0.08 eV, or 10% of their mean size"}, "activation energy, with its formation, eV": {"r²SCAN": 4.01, "PBEsol": 4.17, "RPBE": 3.58, "spread": "0.58 eV, or 15% of their mean size"}, "r²SCAN migration volume": -0.2, "rates": {"r²SCAN unstable mode, i THz": 2.9, "r²SCAN Vineyard prefactor from form 1, in the fixed cell, THz": 18.0, "prefactor with thermal expansion, as used, THz": 16.0, "prefactor in a method with another limiting hop or lowest form, from r²SCAN's vibrations of those, with thermal expansion, as used, THz": {"PBEsol": 11.0}, "log10 of the passages over one such saddle each way, per second, over the number of defects in the lowest form": {"100 °C": {"r²SCAN": 2.5, "PBEsol": 2.5, "RPBE": 3.5, "spread": 1.0}, "300 °C": {"r²SCAN": 6.2, "PBEsol": 6.2, "RPBE": 6.9, "spread": 0.7}, "400 °C": {"r²SCAN": 7.3, "PBEsol": 7.2, "RPBE": 7.8, "spread": 0.6}}}, "log10 of the defect's own diffusion coefficient at 300 °C, in cm²/s": {"r²SCAN": -10.0, "PBEsol": -9.8, "RPBE": -9.3}, "limiting saddle, in r²SCAN": {"moving atoms": [{"element": "Al", "off the straight line": 0.41, "neighbours": {"Pd": "1 at 2.43, 1 at 2.47, 1 at 2.79, 1 at 2.89, 1 at 2.96, 1 at 3.03", "Al": "1 at 2.53"}}], "structure": {"elements, in order": "Al63Pd63", "positions": [[3.2069, 0.7732, 1.6897], [11.3979, -6.5441, 0.7663], [20.2151, 1.6777, 3.1805], [8.9325, -0.7211, 4.0941], [8.0515, -4.1011, 1.6761], [6.5363, -1.6498, 0.7637], [15.3546, 6.5624, 3.1867], [8.903, 4.1385, 4.07], [8.0107, 0.7784, 1.6944], [6.5327, 3.2001, 0.8806], [5.2028, 2.9703, 3.8383], [18.7237, -5.6131, 8.9913], [8.0585, 0.7459, 6.4978], [16.4294, -6.5566, 5.8626], [25.0625, 1.6675, 8.0626], [18.6959, -0.7515, 4.1055], [7.9903, 5.5618, 1.7274], [16.265, -1.6923, 0.7623], [15.3663, -3.2844, 3.1855], [13.8374, -0.7701, 4.1025], [12.9399, -4.1446, 1.7138], [11.4068, -1.674, 0.7556], [10.5063, -3.1933, 3.1966], [13.8397, -0.7497, 8.9776], [12.9575, -4.1457, 6.4939], [11.418, -1.6946, 5.6101], [20.2136, 6.533, 8.0518], [13.8388, 4.1137, 4.1035], [12.9105, 0.7496, 1.6726], [11.4029, 3.184, 0.7545], [10.4397, 1.6848, 3.1987], [13.8458, 4.1069, 8.9712], [12.9272, 0.7506, 6.5369], [11.428, 3.1955, 5.6087], [10.4914, 1.6533, 8.0465], [13.8533, 9.0076, 4.0906], [12.9083, 5.6266, 1.6712], [11.3923, 8.0392, 0.7473], [10.4795, 6.5331, 3.1801], [23.5684, -0.7704, 8.9751], [12.922, 5.6322, 6.5395], [21.1345, -1.67, 5.6134], [20.2182, -3.1879, 8.0543], [18.6957, -0.7459, 8.9747], [17.7823, -4.1012, 6.5315], [16.2526, -1.7196, 5.6039], [15.3471, -3.1878, 8.0466], [18.7165, 4.1123, 4.1032], [17.7825, 0.7426, 1.6671], [16.2646, 3.1808, 0.7757], [15.3498, 1.6741, 3.1917], [18.6969, 4.107, 8.9738], [17.7824, 0.7619, 6.5441], [16.2737, 3.1949, 5.6222], [15.3499, 1.6829, 8.0635], [18.6998, 8.9628, 8.969], [17.788, 5.6286, 6.5474], [16.267, 8.1003, 5.6001], [15.3505, 6.5455, 8.0481], [23.565, 4.1096, 8.9622], [22.653, 0.7649, 6.5286], [21.1654, 3.1984, 5.5943], [20.2064, 1.6775, 8.055], [10.4446, -9.0195, 0.7122], [11.4448, -5.594, 3.1658], [12.8459, -8.0404, 4.1358], [13.8615, -6.5966, 1.6662], [5.5739, -4.1357, 0.728], [6.5496, -0.709, 3.1489], [8.0228, -3.1539, 4.1497], [9.0108, -1.7065, 1.7201], [5.5685, 0.7378, 0.7054], [7.9115, 1.8023, 4.1038], [8.987, 3.1628, 1.7179], [15.3089, -8.9349, 5.5433], [16.3176, -5.5515, 8.0923], [17.7405, -8.0152, 8.9956], [18.8058, -6.5664, 6.5972], [15.3179, -4.1625, 0.7372], [16.304, -0.7235, 3.1491], [17.7365, -3.1667, 4.129], [18.7267, -1.7325, 1.7118], [10.459, -4.1464, 0.7305], [11.4255, -0.7074, 3.1475], [12.9137, -3.1534, 4.1506], [13.8736, -1.7289, 1.7214], [10.4646, -4.1501, 5.5812], [11.4496, -0.7318, 8.0116], [12.8827, -3.1556, 9.0003], [13.8807, -1.7279, 6.5742], [10.4322, 0.7274, 0.72], [11.4415, 4.1441, 3.1476], [12.8759, 1.7082, 4.1364], [13.871, 3.1475, 1.7115], [10.4586, 0.7069, 5.5719], [21.1842, -5.5818, 8.0158], [12.8702, 1.7077, 9.0004], [13.881, 3.1541, 6.5717], [10.4311, 5.571, 0.7195], [21.1618, -0.7276, 3.1378], [12.8799, 6.5892, 4.1416], [4.1374, -1.7014, 1.7073], [20.1818, -4.1484, 5.5731], [21.1732, -0.7148, 8.0144], [22.6145, -3.161, 9.024], [23.6117, -1.6986, 6.5641], [15.336, -4.2624, 5.5139], [16.304, -0.7288, 7.9948], [17.7419, -3.1382, 9.0139], [18.7398, -1.7156, 6.5712], [15.3103, 0.7118, 0.72], [16.3071, 4.1531, 3.1549], [17.7483, 1.7206, 4.143], [8.9948, -6.5845, 1.7061], [15.3178, 0.7107, 5.5808], [16.3085, 4.148, 8.0175], [17.7272, 1.7249, 9.0226], [18.7467, 3.1562, 6.5741], [15.3162, 5.5999, 5.5747], [26.0403, -0.7158, 8.0108], [17.7406, 6.5683, 9.0256], [9.0166, -1.7125, 6.564], [20.1728, 0.7217, 5.5837], [21.1877, 4.1384, 7.9992], [22.6125, 1.7103, 9.0051], [13.9134, -6.577, 6.5351]]}}}}, "for reference, copper's vacancy, calculated alike": {"migration barrier, eV": {"r²SCAN": 0.81, "PBEsol": 0.82, "RPBE": 0.69}, "activation energy, with its formation, eV": {"r²SCAN": 1.96, "PBEsol": 2.07, "RPBE": 1.68}}, "run_times": ["r²SCAN relaxation of the crystal, and its stresses in each functional, in our DFT code (8 atoms): 43 s on 16 vCPUs (AMD EPYC).", "r²SCAN relaxation in our DFT code (128 atoms): 6 s on one H200.", "r²SCAN single point, with a search for lower electronic states, in our DFT code (128 atoms): 18 s on one H200.", "PBEsol single point, with a search for lower electronic states, in our DFT code (128 atoms): 12 s on one H200.", "RPBE single point, with a search for lower electronic states, in our DFT code (128 atoms): 12 s on one H200.", "r²SCAN vibrations in our DFT code, 2 runs (128 atoms): 12 to 14 s each on one H200.", "search for forms and paths on a learned potential (126 atoms): 3,933 s on 16 vCPUs (AMD EPYC).", "r²SCAN single points on proposed structures in our DFT code, 7 runs (126 atoms): 168 to 773 s each on 16 vCPUs (AMD EPYC, Intel Xeon).", "r²SCAN relaxation in our DFT code, 6 runs (126 atoms): 11 to 14 s each on one H100.", "r²SCAN climbing-image elastic band in our DFT code, 4 runs (126 atoms): 22 to 29 s each on one H100.", "r²SCAN single point, with a search for lower electronic states, in our DFT code, 10 runs (126 atoms): 21 to 28 s each on one H100.", "PBEsol single point, with a search for lower electronic states, in our DFT code, 10 runs (126 atoms): 15 to 31 s each on one H100.", "RPBE single point, with a search for lower electronic states, in our DFT code, 10 runs (126 atoms): 15 to 22 s each on one H100.", "r²SCAN vibrations, for some of the atoms, in our DFT code, 24 runs (126 atoms): 122 to 144 s each on one H100."]}